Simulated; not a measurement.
{"series": "Core-level shifts of Se in zinc-blende GaAs", "what_changes": "its site, its partner and the charge", "about": "These values are gathered from the members' own records, and the series may have further members that aren't given here. A pair of members is compared in the methods that have both. The methods disagree on it if two put it in opposite orders, each by more than any stated margin, and it's otherwise too close to tell if one is within that margin. Signs are counted likewise. A percentage is null where the mean size is within the margin. Agreement between methods doesn't show that they're right.", "quantities": [{"quantity": "its Se 3d shift, against the line of Se_As(+1) in the same crystal, in eV", "methods_and_checks": ["Each is a ΔSCF shift in VASP, with a whole core hole, on r²SCAN's structure in a cell of 216 sites, and is positive for a higher binding energy. A small v is a vacancy. This method missed its lab check: r²SCAN's shifts of hosts' atoms were a mean 56% off those measured for the same bonds at surfaces, at interfaces and in films, mostly too large at charged defects and too small at neutral ones, and its shifts of guests were 89% off. That of Si–H in silicon had the wrong sign, and no metal's line was checked. With one k-point, atoms that should be alike beside a deep defect in silicon can differ in their places and shifts, and the most shifted of them is the one given. This host's narrow gap probably gives it the same error."], "members": [{"member": "As_Ga–Se_As(+1)", "note": "The Se has 3 Ga at 2.45 to 2.46 Å and 1 As at 3.02 Å.", "r²SCAN": -0.86, "HSE06": -0.89, "PBEsol": -0.75}, {"member": "Be_Ga–Se_As(0)", "note": "The Se has 1 Be at 2.39 Å and 3 Ga at 2.55 Å.", "r²SCAN": -0.32, "HSE06": -0.33, "PBEsol": -0.29}, {"member": "C_As–Se_As(0)", "note": "The Se has 4 Ga at 2.54 to 2.69 Å.", "r²SCAN": -0.34, "HSE06": -0.35, "PBEsol": -0.32}, {"member": "Cu_Ga–Se_As(-1)", "note": "The Se has 1 Cu at 2.46 Å and 3 Ga at 2.50 Å.", "r²SCAN": -0.7, "HSE06": -0.73, "PBEsol": -0.64}, {"member": "Ga_As–Se_As(-1)", "note": "The Se has 4 Ga at 2.51 to 2.65 Å.", "r²SCAN": -0.57, "HSE06": -0.59, "PBEsol": -0.54}, {"member": "Mg_Ga–Se_As(0)", "note": "The Se has 3 Ga at 2.52 to 2.53 Å and 1 Mg at 2.59 Å.", "r²SCAN": -0.39, "HSE06": -0.4, "PBEsol": -0.37}, {"member": "N_As–Se_As(+1)", "note": "The Se has 4 Ga at 2.54 to 2.65 Å.", "r²SCAN": -0.09, "HSE06": -0.1, "PBEsol": -0.08}, {"member": "Se_As–H_i(0)", "note": "The Se has 3 Ga at 2.49 Å.", "r²SCAN": -0.68, "HSE06": -0.7, "PBEsol": -0.64}, {"member": "Se_As–Si_As(0)", "note": "The Se has 4 Ga at 2.54 to 2.60 Å.", "r²SCAN": -0.28, "HSE06": -0.29, "PBEsol": -0.27}, {"member": "Se_As–Sn_Ga(0)", "note": "The Se has 3 Ga at 2.46 Å and 1 Sn at 3.17 Å.", "r²SCAN": -1.19, "HSE06": -1.21, "PBEsol": -1.05}, {"member": "Se_As–Zn_Ga(0)", "note": "The Se has 3 Ga at 2.52 to 2.53 Å and 1 Zn at 2.58 Å.", "r²SCAN": -0.41, "HSE06": -0.41, "PBEsol": -0.37}, {"member": "Se_As–v_Ga(-2)", "note": "The Se has 3 Ga at 2.48 Å.", "r²SCAN": -1.19, "HSE06": -1.22, "PBEsol": -1.11}], "agreement": {"margin": 0.1, "all methods": {"on_each_member's_sign": {"agree": 11, "disagree": 0, "too_close_to_tell": 1}, "on_each_pair's_order": {"agree": 52, "disagree": 0, "too_close_to_tell": 14}}, "HSE06 against r²SCAN": {"on_each_member's_sign": {"agree": 11, "disagree": 0, "too_close_to_tell": 1}, "on_each_pair's_order": {"agree": 56, "disagree": 0, "too_close_to_tell": 10}, "mean_difference": -0.0167, "mean_absolute_difference_as_percent_of_the_mean_size": 2.8, "mean_absolute_difference_in_changes_between_members_as_percent_of_their_mean_size": 2.8}, "PBEsol against r²SCAN": {"on_each_member's_sign": {"agree": 11, "disagree": 0, "too_close_to_tell": 1}, "on_each_pair's_order": {"agree": 52, "disagree": 0, "too_close_to_tell": 14}, "mean_difference": 0.0492, "mean_absolute_difference_as_percent_of_the_mean_size": 8.4, "mean_absolute_difference_in_changes_between_members_as_percent_of_their_mean_size": 11.1}}}]}